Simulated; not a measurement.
{"material": "amorphous Si₃₈C₃₂H₃₀ at 2.293 g/cm³", "nominal_atomic_percent": {"C": 32.0, "H": 30.0, "Si": 38.0}, "how_its_cells_were_made": "Learned potentials (NEPs) cooled 6 melts of about 127 atoms (starting temperature 3900 K) at 34 K/ps, at the stated density. Of several coolings of each, the amorphous one of lowest energy was annealed by the learned potential PET-MAD. The amorphous ones were 1 from the NEP fitted to PBEsol. VASP, in r²SCAN+rVV10 without spin, then relaxed each glass's atoms at 0 K. Springs hindered gas molecules from forming while it was hot. The density is an input. So fast a quench leaves far more dangling bonds than a real film has, and the composition may really crystallise or unmix.", "no_result": "Its thermal conductivity was to be calculated by the theory of Allen and Feldman, in r²SCAN+rVV10 by our DFT code. Our mean needs 3 amorphous cells with a value, and it had 1.", "notes_on_the_results": {"remarks": ["5 of the 6 melts ended with crystallites or stacked layers, and are left out."]}, "run_times": ["r²SCAN+rVV10 relaxation, perturbation theory with a field and Allen–Feldman sums in our DFT code (127 atoms): 746 s on 16 vCPUs (AMD EPYC)."]}